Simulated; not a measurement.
{"formula": "Y3Rh4Sn4", "space_group": "Immm", "property": "electric field gradients and quadrupole couplings", "method": {"name": "r²SCAN", "program": "dft", "known_error": "In our tests on 74 crystals, 83 quadrupole couplings of various elements lay typically 10% from the measured ones, and within 25% four times in five, though small ones can be far off."}, "notes": ["The gradients are for atoms at rest. Vzz is the tensor's principal value of largest size. A site's number counts its element's sites in the structure's order.", "Spin–orbit coupling is left out, which can move the gradients at and beside Sn. In our tests it moved some heavy elements' by next to nothing, and Bi's in Bi₂Se₃ by over half."], "caution": "Some of these results are doubtful; see the notes after them.", "values": {"sites": {"Y1": {"Vzz_1e21_V_per_m2": 4.24, "asymmetry": 0.55}, "Y2": {"Vzz_1e21_V_per_m2": -2.19, "asymmetry": 0.04}, "Rh1": {"Vzz_1e21_V_per_m2": 3.69, "asymmetry": 0.62, "Vzz_axis": "along c"}, "Rh2": {"Vzz_1e21_V_per_m2": 11.0, "asymmetry": 0.45, "Vzz_axis": "along a"}, "Sn1": {"Vzz_1e21_V_per_m2": -22.8, "asymmetry": 0.56}, "Sn2": {"Vzz_1e21_V_per_m2": 11.4, "asymmetry": 0.8}}}, "structure": {"cell": {"a": 3.832, "b": 4.599, "c": 26.834}, "sites": [["Y", "2a", 0, 0, 0], ["Y", "4j", 0.5, 0, 0.3542], ["Rh", "4i", 0, 0, 0.2571], ["Rh", "4j", 0.5, 0, 0.0962], ["Sn", "4i", 0, 0, 0.4474], ["Sn", "4j", 0.5, 0, 0.1928]], "relaxed_in": "r²SCAN", "starting_structure": "a guess, made by putting other elements into a known structure and scaling its cell"}, "ground_state": {"method": "r²SCAN", "program": "dft", "energy_above_hull_meV_per_atom": 147, "magnetic_order": "none"}, "notes_on_the_results": {"notes": ["By Löwdin's projections, Rh1's d orbitals hold 8.48 electrons, and dxy + dx²−y² − (dxz + dyz)/2 − dz² is −0.03, with z along the axis of Vzz; Rh2's d orbitals hold 8.53 electrons, and dxy + dx²−y² − (dxz + dyz)/2 − dz² is −0.12, with z along the axis of Vzz. These counts move charge from anions to cations, so they compare only between sites with like neighbours, and to about 0.03 electron. A positive imbalance makes Vzz more positive, but uneven p orbitals, which aren't counted, often outweigh it.", "At Y1, Y2, Sn1 and Sn2, a coarser mesh of k-points may change the gradient by up to a quarter, or by 0.04 × 10²¹ V/m² where it is small.", "Where the asymmetry is near 1, Vzz's sign and axis say little."]}, "run_times": {"this_property": ["r²SCAN single point with electric field gradients (11 atoms, 784 k-points): 14 s on 16 vCPUs (AMD EPYC).", "r²SCAN single point with electric field gradients (11 atoms, 392 k-points): 60 s on 4 vCPUs (Intel Xeon).", "r²SCAN single point (11 atoms, 392 k-points): 67 s on 4 vCPUs (Intel Xeon).", "Together these used 12 vCPU-minutes."]}}